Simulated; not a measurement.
{"material": "amorphous Si₄₂Y₄₁Ti₉Sc₈ oxynitride with 23% N", "family": "silicate, aluminate and oxynitride glasses", "design": {"Al": 0, "Mg": 0, "Sr": 0, "La": 0, "Y": 41, "Sc": 8, "Ta": 0, "Ti": 9, "nitrogen": 23}, "nominal_atomic_percent": {"Si": 16.32, "Y": 15.93, "Ti": 3.5, "Sc": 3.11, "O": 47.09, "N": 14.06}, "method": "One small cell of this glass, which a learned potential quenched from the melt. r²SCAN in the DFT code relaxed the atoms without spin, in a cell whose volume the potential had set, and HSE06 was run on the result. A gap lies between a cell's highest filled and lowest empty levels at Γ, so tail and defect states count. The formation energy is from the elements' crystals and O₂ and N₂ molecules, with no correction. The quench is many orders of magnitude faster than any real melt's, and the glass has no hydrogen or pores, so a deposited film may be denser or lighter. This composition may crystallise, unmix or lose nitrogen when it is really melted.", "check_against_measurements": "None of these values has been checked against measurements.", "atoms_in_the_cell": {"N": 11, "O": 38, "Sc": 2, "Si": 13, "Ti": 3, "Y": 13}, "shows_crystalline_order": false, "formation_energy_ev_per_atom": -2.919, "r2scan_gap_ev": 2.501, "hse06_gap_ev": 3.678, "relaxation": {"converged": true, "steps": 8, "energy_change_ev": -0.176, "largest_force_left_ev_per_angstrom": 0.037}, "structure_from_the_learned_potential": {"cubic_cell_side_angstrom": 10.164, "positions_angstrom": {"N": [[2.367, 8.166, 1.674], [3.037, 0.676, 0.828], [8.068, 3.625, 4.342], [1.828, 5.671, 3.17], [8.714, 4.138, 0.271], [6.099, 2.885, 0.033], [9.516, 6.131, 5.12], [6.735, 0.172, 0.247], [4.262, 7.012, 3.495], [8.323, 8.384, 6.627], [5.508, 2.944, 5.505]], "O": [[1.996, 8.127, 9.31], [5.449, 1.61, 8.038], [7.556, 8.018, 9.254], [9.551, 1.445, 0.645], [2.128, 0.686, 5.215], [3.536, 5.736, 1.169], [4.247, 9.843, 3.742], [6.612, 5.596, 10.067], [6.647, 0.349, 6.015], [6.311, 8.339, 4.598], [0.601, 0.429, 8.029], [7.002, 4.091, 8.047], [9.906, 8.545, 0.637], [1.197, 8.42, 4.15], [9.431, 2.113, 6.038], [7.941, 5.881, 2.823], [2.385, 5.259, 8.557], [0.798, 3.197, 9.277], [9.841, 1.534, 3.41], [6.8, 5.741, 5.342], [0.673, 3.68, 4.414], [4.764, 5.77, 7.278], [4.973, 8.189, 10.036], [7.011, 8.008, 1.576], [4.053, 8.444, 5.927], [9.154, 6.052, 7.802], [0.812, 7.724, 6.641], [2.809, 2.652, 7.378], [5.561, 4.203, 3.124], [7.899, 1.496, 8.462], [8.544, 9.684, 4.305], [0.773, 6.197, 0.488], [3.398, 10.038, 8.335], [0.864, 3.675, 1.588], [2.918, 3.034, 3.074], [6.493, 1.788, 3.01], [2.339, 5.679, 5.875], [3.337, 3.333, 10.15]], "Sc": [[7.225, 2.245, 6.66], [2.115, 1.441, 8.934]], "Si": [[8.101, 5.422, 4.391], [9.93, 3.019, 0.418], [1.19, 7.788, 0.525], [6.398, 3.071, 4.032], [9.513, 2.68, 4.494], [6.502, 8.672, 0.175], [7.217, 4.063, 9.723], [2.951, 6.722, 2.394], [9.436, 7.095, 6.59], [7.441, 9.212, 5.408], [4.685, 8.422, 4.404], [1.618, 3.967, 3.071], [6.483, 1.46, 9.332]], "Ti": [[2.171, 4.761, 0.112], [3.415, 9.299, 10.072], [1.158, 6.701, 4.704]], "Y": [[0.306, 10.026, 5.841], [8.17, 0.489, 2.35], [9.073, 9.92, 9.13], [8.687, 6.457, 0.71], [6.881, 6.389, 7.665], [1.131, 4.055, 7.08], [5.812, 6.129, 1.99], [4.535, 2.325, 1.664], [4.56, 5.12, 5.119], [2.2, 0.021, 3.068], [2.943, 7.258, 7.456], [4.575, 3.725, 8.307], [4.134, 0.795, 6.219]]}}, "structure_relaxed_by_dft": {"cubic_cell_side_angstrom": 10.164, "positions_angstrom": {"N": [[2.386, 8.135, 1.636], [3.046, 0.63, 0.798], [8.041, 3.645, 4.4], [1.78, 5.691, 3.159], [8.72, 4.126, 0.278], [6.079, 2.917, 0.032], [9.492, 6.152, 5.136], [6.687, 0.208, 0.277], [4.259, 6.999, 3.474], [8.307, 8.396, 6.641], [5.495, 2.966, 5.51]], "O": [[1.998, 8.115, 9.275], [5.431, 1.637, 8.046], [7.53, 8.056, 9.269], [9.547, 1.421, 0.644], [2.148, 0.674, 5.175], [3.529, 5.664, 1.178], [4.243, 9.828, 3.717], [6.655, 5.619, 10.076], [6.659, 0.388, 6.018], [6.314, 8.385, 4.583], [0.62, 0.424, 8.046], [7.001, 4.112, 8.047], [9.93, 8.493, 0.576], [1.176, 8.411, 4.147], [9.498, 2.183, 6.058], [7.946, 5.894, 2.845], [2.408, 5.2, 8.543], [0.828, 3.185, 9.306], [9.743, 1.584, 3.39], [6.786, 5.793, 5.365], [0.679, 3.674, 4.414], [4.759, 5.797, 7.29], [4.996, 8.164, 0.002], [7.079, 8.062, 1.615], [4.057, 8.426, 5.903], [9.144, 6.079, 7.815], [0.806, 7.741, 6.623], [2.816, 2.617, 7.349], [5.588, 4.243, 3.136], [7.884, 1.517, 8.474], [8.556, 9.723, 4.343], [0.81, 6.15, 0.46], [3.418, 9.998, 8.335], [0.863, 3.633, 1.594], [2.929, 3.065, 3.068], [6.457, 1.802, 3.033], [2.316, 5.64, 5.88], [3.341, 3.277, 10.121]], "Sc": [[7.223, 2.297, 6.677], [2.159, 1.406, 8.935]], "Si": [[8.078, 5.439, 4.414], [9.924, 2.994, 0.431], [1.209, 7.739, 0.481], [6.385, 3.093, 4.041], [9.492, 2.708, 4.498], [6.518, 8.701, 0.223], [7.222, 4.078, 9.728], [2.949, 6.694, 2.37], [9.435, 7.122, 6.609], [7.44, 9.242, 5.421], [4.693, 8.413, 4.382], [1.608, 3.977, 3.06], [6.472, 1.479, 9.335]], "Ti": [[2.152, 4.664, 0.058], [3.438, 9.255, 10.075], [1.11, 6.688, 4.675]], "Y": [[0.33, 10.03, 5.844], [8.099, 0.478, 2.376], [9.063, 9.921, 9.117], [8.728, 6.456, 0.726], [6.883, 6.435, 7.687], [1.136, 3.976, 7.008], [5.834, 6.167, 1.991], [4.514, 2.314, 1.662], [4.578, 5.13, 5.131], [2.206, 10.104, 3.039], [2.927, 7.242, 7.421], [4.584, 3.742, 8.304], [4.153, 0.795, 6.196]]}}, "run_times": ["a learned potential's quench at 7 K/ps in LAMMPS, 4 melts to a run, 4 runs (399 atoms): 2,238 to 3,639 s each on 4 vCPUs (AMD EPYC, Intel Xeon).", "a learned potential's quench of 6 small cells in LAMMPS (80 atoms): 216 s on 4 vCPUs (AMD EPYC).", "r²SCAN relaxation, 6 runs (80 to 82 atoms): 39 to 154 s each on 16 vCPUs (AMD EPYC, Intel Xeon).", "r²SCAN single point, 6 runs (80 to 82 atoms): 8 to 14 s each on 16 vCPUs (Intel Xeon).", "HSE06 single point, 6 runs (80 to 82 atoms): 16 to 37 s each on 16 vCPUs (Intel Xeon)."]}